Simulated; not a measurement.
{"reaction": "MoCp(CO)(NO) + H2 → MoH2Cp(CO)(NO)", "what": "Oxidative addition in the gas: the metal inserts into the H–H bond of H2.", "abbreviations": {"Cp": "cyclopentadienyl, C5H5"}, "about": "One reaction of two uncharged molecules in the gas. The first is a precursor for atomic layer or chemical vapour deposition, a fragment of one or the product of its earlier exchanges, and the other a co-reactant, etchant, by-product or radical that it may meet. Such reactions run where doses overlap, and are only analogues of those on a surface. The reaction was listed by rule, so the same pair may react faster in another way, and its molecules may never have been made. Each is taken as a monomer, though some, such as BH3 and many of Al's, dimerise. Formulas show which atoms are joined, and no multiple bonds.", "method": {"program": "PySCF 2.15.1, in Gaussian basis sets with density fitting. Elements beyond Kr have scalar-relativistic core potentials, and lighter ones no relativity.", "search": "The learned potential OrbMol-v2 searched each molecule's shapes, conformers and spins. It sought the path from random guesses with the bonds half made, and by drawing the free molecules together, and followed each saddle down on both sides. Isomers of one complex are taken to interconvert freely.", "structures": "The lowest few forms of each molecule and the lowest path's saddles were relaxed in ωB97X-D3(BJ), in def2-TZVP with def2-SVP on C and H. So were that path's intermediates, and the reactants' complex and the deepest one where the potential binds them by over 34 kJ/mol, in one whole spin. That functional also gave the harmonic vibrations (by finite differences), the dipoles, the Mayer bond orders and the Hirshfeld charges, whose free atoms are spherical, spin-restricted Hartree–Fock ones. A structure that is marked as repeated is ωB97X-V's instead, as are its vibrations.", "energies": "Single points on those structures in def2-TZVPD, with no counterpoise correction. ωB97M-V is the main method, and each molecule has the spin that is lowest in it. Open shells are unrestricted, and so is a singlet saddle, pair's complex or molecule with a partly filled d shell, where ωB97X-D3(BJ) finds that lower. Those states were tested for stability only in that functional, from which the others start. The d⁰ molecules of Cr, Ru and Os were tested too, unless a doubt says otherwise, but are taken as open shells only where all four functionals prefer that by 8 kJ/mol or more, since exact exchange favours it. Other singlet molecules are restricted and untested. r²SCAN has no exact exchange, and usually puts barriers too low. Spin–orbit coupling is left out, but for the levels of free O, OH and halogen atoms, which are from separate first-order PBE0 runs in our DFT code.", "thermal_terms": "Ideal gases at 1 bar, of rigid rotors with unscaled harmonic vibrations, each in one conformer. The entropy of modes under about 100 cm⁻¹ is damped by Grimme's formula. All the methods share these terms."}, "known_errors": ["Against measurements on small molecules, ωB97M-V missed three of our five marks. Its reaction enthalpies are off by 7 kJ/mol on average (8%) in 27 cases with no transition metal, which passed, and by 20 (24%) in 14 with one, which missed. Its 16 rates of abstraction are off threefold on average, which passed. Its 12 other rates are off twentyfold, and their changes between like cases by 106%, which missed. The worst are its only two of transition metals: Ti(NMe2)4 with NH3 is ten million times too slow, for no known reason, and Fe(CO)4 with H2, which changes spin, 20,000 times too fast. Its 20 activation energies are off by 7 kJ/mol (42%), which missed. In that order CCSD(T), which lacks that Ti case, is off by 6%, 16%, elevenfold, eightfold and 21%. Four more cases have no calculated rate. Nearly all the rates are of silanes and germanes, and none is of Mo, W, Ru, Rh or Ir, nor of an exchange between centres, a silylation, an addition to an oxo or a transfer of O.", "In 47 random cases with a rate, most of them small, a separate search from other random starts gave one over ten times higher in 1 (2%), by 300,000 times, and over ten times lower in 2.", "DFT refines only the potential's lowest saddle for a stage, unless that fails. "], "molecules": {"MoCp(CO)(NO)": {"repeated": "So it was repeated in ωB97X-V, which gave any structure and vibrations here. ", "spin": "singlet", "other_spins_over_it_kJ_mol": {"triplet": {"ωB97M-V": 16.7, "PW6B95-D3(BJ)": 25.8, "PBE0-D3(BJ)": 17.0, "r²SCAN-D4": 19.1}}, "charges_e": ["Mo +0.43"], "dipole_D": 4.11, "symmetry_number": 1}, "H2": {"spin": "singlet", "reacting_bonds": ["H–H 0.76 Å, order 1.00"], "dipole_D": 0.0, "symmetry_number": 2}, "MoH2Cp(CO)(NO)": {"search": "This form is from a further search, which tried other starts in this spin. It's 279 kJ/mol under the first search's in ωB97M-V, from which the path was sought.", "spin": "singlet", "other_spins_over_it_kJ_mol": {"quintet": {"ωB97M-V": 278.9, "PW6B95-D3(BJ)": 310.5, "PBE0-D3(BJ)": 305.2, "r²SCAN-D4": 317.1}}, "reacting_bonds": ["Mo–H 1.70 Å, order 0.79"], "charges_e": ["Mo +0.37"], "dipole_D": 3.64, "symmetry_number": 1}}, "the_parted_bond_in_the_product": "H–H 3.08 Å, order 0.00", "reaction_enthalpy_at_298_K_kJ_mol": {"ωB97M-V": -112.1, "PW6B95-D3(BJ)": -101.0, "PBE0-D3(BJ)": -114.0, "r²SCAN-D4": -114.5, "range": "13.5 kJ/mol, 12% of their mean size", "signs": "agree"}, "of_which_zero_point_kJ_mol": 16.6, "reaction_entropy_at_298_K_J_mol_K": -129.9, "ωB97M-V_reaction_free_energy_at_1_bar_kJ_mol": {"100 °C": -63.6, "200 °C": -50.2, "300 °C": -36.7, "400 °C": -23.1}, "paths": [{"whole_spin": "singlet", "tries": 200, "path": "The lowest found, which DFT didn't confirm whole, so it has no rate. A lower one may exist.", "stages": [{"no_saddle_in_DFT": "The potential has one between the reactants' complex and an intermediate with both the old and the new bonds. DFT converged one from it, but its descents didn't reach those minima.", "electronic_energy_of_the_potentials_saddle_over_the_free_reactants_kJ_mol": {"ωB97M-V": -3.2, "PW6B95-D3(BJ)": -5.1, "PBE0-D3(BJ)": -2.9, "r²SCAN-D4": -1.3, "range": "3.8 kJ/mol, of values near zero", "signs": "too near zero to tell"}}, {"no_saddle_in_DFT": "The potential has one between an intermediate with both the old and the new bonds and the product. DFT converged no saddle from it.", "electronic_energy_of_the_potentials_saddle_over_the_free_reactants_kJ_mol": {"ωB97M-V": -111.6, "PW6B95-D3(BJ)": -102.9, "PBE0-D3(BJ)": -115.4, "r²SCAN-D4": -117.4, "range": "14.5 kJ/mol, 13% of their mean size", "signs": "agree"}}], "lowest_complexes_found": [{"what": "an intermediate with both the old and the new bonds", "enthalpy_over_the_free_reactants_at_298_K_kJ_mol": {"ωB97M-V": -113.7, "PW6B95-D3(BJ)": -107.0, "PBE0-D3(BJ)": -119.2, "r²SCAN-D4": -117.2, "range": "12.2 kJ/mol, 11% of their mean size", "signs": "agree"}, "entropy_at_298_K_J_mol_K": -119.9, "parting": ["H–H 0.91 Å, order 0.54"], "forming": ["Mo–H 1.78 Å, order 0.43", "Mo–H 1.80 Å, order 0.40"], "charge_on_the_first_reactants_atoms_e": 0.0}]}], "doubts": ["Some of these results are doubtful; see the notes after them."], "notes_on_the_results": {"doubts": ["The product's new ligands are 130° apart. No lower minimum was found with them side by side."]}, "run_times": ["search over shapes, conformers and spins, with the learned potential OrbMol-v2, 3 runs (2 to 17 atoms): 12 to 116 s each on 4 vCPUs (AMD EPYC, Intel Xeon).", "ωB97X-D3(BJ) relaxations and vibrations, and single points in four functionals, in PySCF, 3 runs (15 to 17 atoms): 2,441 to 5,882 s each on 8 vCPUs (AMD EPYC, Intel Xeon).", "ωB97X-D3(BJ) relaxations and vibrations, and single points in four functionals, in PySCF (2 atoms): 8 s on 4 vCPUs (AMD EPYC).", "search for a reaction's path, with the learned potential OrbMol-v2, 4 runs (17 atoms): 316 to 707 s each on 16 vCPUs (AMD EPYC, Intel Xeon).", "ωB97X-D3(BJ) saddle search and vibrations, and single points in four functionals, in PySCF, 4 runs (17 atoms): 2,870 to 9,403 s each on 8 vCPUs (AMD EPYC).", "ωB97X-D3(BJ) relaxation of a complex, its vibrations, and single points in four functionals, in PySCF (17 atoms): 2,425 s on 8 vCPUs (AMD EPYC).", "ωB97X-V relaxations and vibrations, and single points in four functionals, in PySCF (15 atoms): 2,384 s on 32 vCPUs (AMD EPYC)."]}